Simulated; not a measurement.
{"material": "amorphous Si₅₉Ta₂₈Al₁₃ oxynitride with 24% N", "family": "silicate, aluminate and oxynitride glasses", "design": {"Al": 13, "Mg": 0, "Sr": 0, "La": 0, "Y": 0, "Sc": 0, "Ta": 28, "Ti": 0, "nitrogen": 24}, "nominal_atomic_percent": {"Si": 20.68, "Ta": 9.81, "Al": 4.56, "O": 49.36, "N": 15.59}, "method": "One small cell of this glass, which a learned potential quenched from the melt. r²SCAN in the DFT code relaxed the atoms without spin, in a cell whose volume the potential had set, and HSE06 was run on the result. A gap lies between a cell's highest filled and lowest empty levels at Γ, so tail and defect states count. The formation energy is from the elements' crystals and O₂ and N₂ molecules, with no correction. The quench is many orders of magnitude faster than any real melt's, and the glass has no hydrogen or pores, so a deposited film may be denser or lighter. This composition may crystallise, unmix or lose nitrogen when it is really melted.", "check_against_measurements": "None of these values has been checked against measurements.", "atoms_in_the_cell": {"Al": 4, "N": 12, "O": 40, "Si": 16, "Ta": 8}, "shows_crystalline_order": false, "formation_energy_ev_per_atom": -2.431, "r2scan_gap_ev": 2.683, "hse06_gap_ev": 3.575, "relaxation": {"converged": true, "steps": 9, "energy_change_ev": -0.231, "largest_force_left_ev_per_angstrom": 0.037}, "structure_from_the_learned_potential": {"cubic_cell_side_angstrom": 10.426, "positions_angstrom": {"Al": [[1.313, 7.525, 9.237], [8.868, 0.983, 8.721], [1.011, 10.213, 7.522], [6.625, 8.935, 2.677]], "N": [[2.493, 6.428, 10.07], [10.072, 7.187, 8.566], [0.48, 0.191, 2.369], [9.27, 1.262, 4.212], [5.15, 8.947, 6.419], [5.176, 9.72, 3.58], [3.0, 9.298, 1.216], [2.91, 1.291, 3.704], [8.022, 8.069, 7.073], [6.997, 0.277, 5.64], [3.656, 3.586, 5.724], [0.519, 8.557, 0.234]], "O": [[7.246, 0.207, 8.677], [1.628, 1.362, 7.975], [5.213, 4.026, 2.505], [8.91, 1.443, 0.062], [9.964, 9.941, 8.64], [0.282, 4.796, 0.197], [1.702, 5.324, 4.736], [1.138, 2.768, 4.811], [8.592, 5.466, 6.596], [4.287, 0.843, 5.859], [4.024, 6.048, 6.967], [8.15, 8.373, 10.166], [5.994, 8.194, 1.083], [9.949, 6.682, 3.288], [10.122, 2.807, 8.878], [4.369, 8.118, 9.015], [2.745, 4.355, 1.353], [1.505, 8.253, 2.996], [1.25, 3.965, 7.05], [7.623, 3.967, 9.89], [2.583, 7.834, 5.494], [6.523, 6.292, 9.665], [0.968, 10.288, 5.74], [5.634, 4.242, 7.972], [10.34, 7.304, 5.9], [4.977, 1.505, 1.601], [2.014, 8.731, 7.999], [5.443, 2.172, 4.108], [4.382, 6.351, 1.631], [9.057, 1.291, 6.984], [4.997, 4.327, 10.416], [7.389, 2.376, 2.297], [7.437, 7.711, 3.572], [7.774, 3.079, 5.606], [7.956, 6.315, 1.484], [6.064, 5.036, 5.607], [8.026, 5.142, 3.964], [2.189, 3.624, 9.377], [9.853, 2.907, 1.855], [7.801, 10.089, 2.13]], "Si": [[7.18, 7.251, 0.384], [1.908, 4.836, 0.019], [7.657, 4.689, 5.48], [4.834, 4.67, 6.579], [4.319, 4.751, 1.402], [3.992, 2.1, 4.874], [1.24, 2.885, 8.277], [9.633, 8.533, 9.564], [1.941, 3.948, 5.582], [1.202, 9.191, 1.646], [5.39, 10.216, 5.225], [6.215, 4.687, 9.429], [8.349, 6.48, 3.105], [5.844, 2.543, 2.577], [9.243, 6.932, 7.087], [8.252, 1.51, 5.597]], "Ta": [[3.661, 7.905, 7.062], [3.888, 7.711, 0.355], [9.339, 3.417, 0.139], [0.839, 0.965, 4.249], [1.049, 7.071, 4.451], [8.962, 1.111, 2.255], [6.937, 9.489, 7.227], [3.895, 0.21, 2.444]]}}, "structure_relaxed_by_dft": {"cubic_cell_side_angstrom": 10.426, "positions_angstrom": {"Al": [[1.312, 7.548, 9.245], [8.955, 1.036, 8.722], [1.029, 10.214, 7.502], [6.627, 8.922, 2.702]], "N": [[2.52, 6.452, 10.074], [10.077, 7.177, 8.55], [0.481, 0.213, 2.334], [9.273, 1.27, 4.199], [5.135, 8.931, 6.402], [5.185, 9.736, 3.588], [2.991, 9.27, 1.227], [2.941, 1.231, 3.753], [8.013, 8.146, 7.143], [7.011, 0.284, 5.692], [3.64, 3.574, 5.751], [0.478, 8.529, 0.242]], "O": [[7.328, 0.305, 8.674], [1.676, 1.368, 7.91], [5.18, 4.0, 2.497], [8.94, 1.468, 0.11], [9.995, 9.952, 8.645], [0.299, 4.795, 0.13], [1.694, 5.337, 4.767], [1.18, 2.76, 4.772], [8.563, 5.536, 6.544], [4.33, 0.862, 5.91], [4.003, 6.025, 6.984], [8.133, 8.374, 10.138], [6.007, 8.189, 1.101], [9.921, 6.614, 3.339], [10.162, 2.722, 8.92], [4.405, 8.138, 9.015], [2.743, 4.337, 1.314], [1.441, 8.255, 3.008], [1.196, 3.948, 7.024], [7.626, 3.98, 9.863], [2.581, 7.827, 5.516], [6.491, 6.289, 9.689], [0.962, 10.267, 5.708], [5.647, 4.25, 7.962], [10.313, 7.399, 5.889], [4.934, 1.482, 1.631], [2.037, 8.739, 7.992], [5.447, 2.187, 4.141], [4.402, 6.316, 1.576], [9.149, 1.299, 6.964], [5.0, 4.272, 10.397], [7.347, 2.317, 2.3], [7.434, 7.69, 3.59], [7.807, 3.084, 5.636], [7.974, 6.314, 1.475], [6.046, 5.011, 5.59], [7.97, 5.095, 3.925], [2.212, 3.653, 9.313], [9.747, 3.019, 1.883], [7.837, 10.068, 2.18]], "Si": [[7.188, 7.248, 0.385], [1.928, 4.839, 10.408], [7.644, 4.685, 5.46], [4.829, 4.666, 6.582], [4.32, 4.72, 1.365], [4.003, 2.088, 4.904], [1.25, 2.872, 8.255], [9.623, 8.533, 9.536], [1.924, 3.943, 5.58], [1.188, 9.184, 1.637], [5.406, 10.226, 5.241], [6.214, 4.679, 9.426], [8.322, 6.447, 3.105], [5.815, 2.518, 2.594], [9.214, 6.986, 7.069], [8.283, 1.512, 5.62]], "Ta": [[3.665, 7.903, 7.032], [3.924, 7.708, 0.341], [9.341, 3.446, 0.159], [0.808, 0.954, 4.241], [1.002, 7.072, 4.453], [8.957, 1.106, 2.214], [6.89, 9.533, 7.317], [3.873, 0.181, 2.472]]}}, "run_times": ["a learned potential's quench at 7 K/ps in LAMMPS, 4 melts to a run, 4 runs (399 to 402 atoms): 3,149 to 3,782 s each on 4 vCPUs (AMD EPYC, Intel Xeon).", "a learned potential's quench of 6 small cells in LAMMPS (80 atoms): 224 s on 4 vCPUs (AMD EPYC).", "r²SCAN relaxation, 6 runs (80 atoms): 29 to 86 s each on 16 vCPUs (AMD EPYC, Intel Xeon).", "r²SCAN single point, 6 runs (80 atoms): 6 to 9 s each on 16 vCPUs (AMD EPYC, Intel Xeon).", "HSE06 single point, 6 runs (80 atoms): 13 to 34 s each on 16 vCPUs (AMD EPYC, Intel Xeon)."]}